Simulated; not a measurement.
{"property": "nucleation of a metal on a surface: a small cluster, flat against heaped", "metal": "Sb", "atoms": 5, "substrate": "W(110), with half a layer of O in threefold hollows (2×1)", "series": ["Sb clusters on W(110), with half a layer of O in threefold hollows (2×1), by the number of atoms", "Clusters of 5 atoms on W(110), with half a layer of O in threefold hollows (2×1), by the metal", "Clusters of 5 Sb atoms, by the substrate"], "slab": "The slab was cut from the bulk crystal, with 4 atomic layers. The lowest 2 are held at the bulk's places. Its cell has 72 atoms.", "method": "Plane-wave PAW DFT, with a dipole correction, a 3×3 k-mesh and 0.15 eV of Gaussian smearing, from which the energies are extrapolated to none. r²SCAN+rVV10 (cutoff 570 eV) chose the structures. RPBE (510 eV) and PBEsol (510 eV) relaxed those again wherever they give a value, with no wider search. All are on r²SCAN+rVV10's lattice. In the DFT code each final energy had a search for lower electronic states with collinear spins, which doesn't try every magnetic order. There is no spin–orbit, zero-point or thermal term, and no vibrations were calculated. The free atom is in each method's lowest state, which needn't be the real atom's.", "search": "The learned potentials PET-MAD-S v1.6.0 and PET-OMat-S v1.0.0 (with D3) and a third one relaxed 490 random, grown and altered starts, and any that split or came within 4.3 Å of its periodic image was dropped. r²SCAN+rVV10 at 450 eV on a 2×2 k-mesh shifted off Γ began to relax 22 of their low structures, and went on with 8, of which 4 had the full settings. A potential also chose some of the relaxations' steps, but every structure here ends on DFT's own forces (at most 0.06 eV/Å, or 0.08 in the other relaxed methods).", "definitions": "A cluster is heaped if an atom sits on top of others, or stands over 1.2 Å above one and clearly further from the slab, so an upright one counts. Any other is called flat, and can be tilted, puckered or even three-dimensional. Either may be a saddle. One under which a bond of the slab has parted counts apart, as reacted. Reactions, alloying and defects weren't searched for. But for their difference, the energies are of the lower of flat and heaped, and a positive binding is a gain.", "known_errors": "This method missed our own marks against measurements. In r²SCAN+rVV10, dimers' binding on metals had a median error of 47% (0.09 eV; always guessing the measured median gives 34%), too strong in 6 of 14, with the right sign in 10 of 11 changes over 0.1 eV. Lone atoms' binding, nearly all on metals, had a median error of 26% (0.53 eV; always guessing the measured median gives 15%), too strong in 21 of 26, with the right sign in 48 of 62 changes over 0.1 eV. Whether the flat cluster of six is the lower gave the observed wetting in 50 of 59 pairs, and wrongly said 'wets' in 9 and 'does not wet' in 0, while guessing that metals alone are wetted gets 50. No nitride, silica or passivated face was among these. A search of twice the effort from another seed, on 25 random pairs of this sort, ended over 0.1 eV lower for 8 of 129 structures and as much higher for 1 (by at most 1.2 eV, or 11% of that one's binding against free atoms). It found 6 forms that the first hadn't, and missed 3. With a denser mesh (and a metal one layer thicker) or a wider sheet, the binding per atom of 12 clusters of four against free atoms moved by at most 0.09 eV (2%). Heaped less flat moved by at most 0.11 eV (10% of its mean size), but for one case whose new search missed the lowest heap, by 2.0 eV.", "doubts": ["Some of these results are doubtful; see the notes after them."], "note": "Its flat form's atoms differ in height by 1.1 Å, so that form isn't a level layer.", "energies_eV": {"heaped less flat, for the whole cluster (positive if flat is lower)": {"r²SCAN+rVV10": 1.04, "RPBE": 0.7, "PBEsol": 1.02}, "binding per atom, against lone adatoms": {"r²SCAN+rVV10": -0.3, "RPBE": -0.28, "PBEsol": -0.3}, "binding of the last atom, against a lone adatom": {"r²SCAN+rVV10": -0.12, "RPBE": -0.2, "PBEsol": -0.08}, "binding per atom, against free atoms": {"r²SCAN+rVV10": 3.13, "RPBE": 2.37, "PBEsol": 3.4}, "binding against two clusters, of 3 and 2 atoms": {"r²SCAN+rVV10": -1.23, "RPBE": -1.19, "PBEsol": -1.35}}, "agreement_on_the_sign": {"heaped less flat, for the whole cluster (positive if flat is lower)": "all 3 methods agree", "binding per atom, against lone adatoms": "all 3 methods agree"}, "structures_in_r²SCAN+rVV10": {"surface_cell_ang": [[10.95, 0.0], [-3.65, 10.32]], "flat": {"shape": "three-dimensional", "raised_atoms": 0, "distances_between_neighbours_ang": [2.86, 2.93, 2.99, 3.32, 3.38], "each_atom's_nearest_in_the_slab_ang": ["O 2.09", "W 2.84, W 3.04, O 3.10, W 3.18", "W 2.74, W 2.79, W 2.88, O 2.93", "W 2.73, W 2.86, W 2.89, O 2.90", "W 2.83, O 2.86, W 3.22, W 3.25"], "heights_over_the_clean_slab's_highest_atom_but_H_ang": [2.13, 1.42, 1.07, 1.08, 1.48], "largest_move_of_a_slab_atom_but_H_ang": 0.18, "bader_charge_e": 0.28, "atoms'_Hirshfeld_moments_muB": [0.0, 0.0, 0.0, 0.0, 0.0], "moment_of_the_cell_muB": 0.0, "work_function_eV": 4.46, "binding_within_the_cluster_lifted_off_and_frozen_eV": 5.67, "binding_of_that_frozen_cluster_to_the_slab_eV": 10.0, "distance_to_its_periodic_image_ang": 4.8, "atoms_from_its_middle_ang": ["Sb -0.46 -1.09 0.69", "Sb 1.11 1.35 -0.01", "Sb -0.17 4.39 -0.37", "Sb -2.80 -3.31 -0.35", "Sb 2.31 -1.33 0.04"], "nearest_slab_atoms_ang": ["O -0.82 -1.06 -1.36", "W -2.30 -1.89 -2.64", "W 0.45 5.84 -2.61", "W -1.34 3.13 -2.57", "W 3.19 -1.92 -2.59", "W 2.27 0.66 -2.52", "O 4.76 -1.05 -1.42", "W -4.05 -4.62 -2.56", "W 1.36 3.27 -2.54", "W -1.37 -4.48 -2.58", "O -5.48 -3.64 -1.41", "O -2.87 4.05 -1.44", "W -0.37 0.61 -2.56", "O 3.87 1.53 -1.42", "O 0.14 -3.69 -1.41", "W 0.56 -2.02 -2.57", "O 2.90 4.05 -1.39", "W -2.17 5.73 -2.57", "O -1.84 1.46 -1.42", "W -4.89 -2.02 -2.58"]}, "heaped": {"shape": "three-dimensional", "raised_atoms": 1, "distances_between_neighbours_ang": [2.76, 2.9, 2.93, 3.04, 3.05, 3.51], "each_atom's_nearest_in_the_slab_ang": ["W 2.84, O 2.88, W 3.15, W 3.19", "W 2.77, W 3.04, W 3.11, O 3.13, O 3.14", "W 2.87, W 2.94, W 2.94, O 3.04, O 3.10", "O 2.19", "O 2.95, O 3.32"], "heights_over_the_clean_slab's_highest_atom_but_H_ang": [1.45, 1.25, 1.27, 2.17, 2.77], "largest_move_of_a_slab_atom_but_H_ang": 0.17, "bader_charge_e": 0.42, "atoms'_Hirshfeld_moments_muB": [0.0, 0.0, 0.0, 0.0, 0.0], "moment_of_the_cell_muB": 0.0, "work_function_eV": 4.49, "binding_within_the_cluster_lifted_off_and_frozen_eV": 8.14, "binding_of_that_frozen_cluster_to_the_slab_eV": 6.49, "distance_to_its_periodic_image_ang": 5.1, "atoms_from_its_middle_ang": ["Sb 2.68 -0.92 -0.33", "Sb -3.19 -0.32 -0.53", "Sb 1.45 1.87 -0.51", "Sb -0.05 -1.59 0.39", "Sb -0.89 0.96 0.99"], "nearest_slab_atoms_ang": ["O -0.34 -0.93 -1.68", "W -2.75 0.96 -2.95", "W 3.63 -1.66 -2.90", "W 2.72 0.89 -2.90", "O 5.17 -0.83 -1.76", "O 0.50 -3.45 -1.77", "W 1.82 3.51 -2.92", "W 0.07 0.85 -2.90", "O -1.32 1.88 -1.78", "W -1.86 -1.64 -2.92", "O 4.29 1.79 -1.75", "W -4.48 -1.78 -2.95", "W 1.02 -1.75 -2.93", "O 3.33 4.37 -1.77"]}}, "lone_adatom": {"binding_against_the_free_atom_eV": {"r²SCAN+rVV10": 3.43, "RPBE": 2.66, "PBEsol": 3.7}, "in_r²SCAN+rVV10": {"each_atom's_nearest_in_the_slab_ang": ["W 2.73, W 2.79, W 2.84, O 2.97"], "heights_over_the_clean_slab's_highest_atom_but_H_ang": [1.05], "largest_move_of_a_slab_atom_but_H_ang": 0.19, "bader_charge_e": -0.06, "atoms'_Hirshfeld_moments_muB": [0.0], "moment_of_the_cell_muB": 0.0, "work_function_eV": 5.09}}, "free_atom's_unpaired_electrons": {"r²SCAN+rVV10": 3.0, "RPBE": 3.0, "PBEsol": 3.0}, "clean_slab_in_r²SCAN+rVV10": {"work_function_eV": 5.13}, "other_runs": "Those of the lone adatom, the clean slab and the other references are in this pair's record of two atoms, and each smaller cluster's in its own.", "notes_on_the_results": {"doubts": ["With 4 Sb a learned potential gave a lower structure that came too near its periodic image, such as an endless chain, so a larger cell may hold a lower and longer shape."]}, "run_times": ["relaxations with a learned potential, and not DFT, 5 runs (77 atoms): 1 to 23 s each on one shared H100.", "search for a cluster's structures on the learned potential PET-MAD-S v1.6.0 (77 atoms): 467 s on 8 vCPUs (AMD EPYC).", "search for a cluster's structures on the learned potential PET-OMat-S v1.0.0 (77 atoms): 443 s on 8 vCPUs (AMD EPYC).", "r²SCAN+rVV10 points of a first look at a cluster, in the DFT code, 9 runs (77 atoms): 10 to 12 s each on one H100.", "r²SCAN+rVV10 points of a first look at a cluster (first steps chosen on PET-OMat-S v1.0.0, corrected to them), in the DFT code, 4 runs (77 atoms): 17 to 25 s each on one H100.", "r²SCAN+rVV10 points of a first look at a cluster (first steps chosen on PET-MAD-S v1.6.0, corrected to them), in the DFT code, 9 runs (77 atoms): 18 to 28 s each on one H100.", "r²SCAN+rVV10 points that relax a cluster (first steps chosen on PET-OMat-S v1.0.0, corrected to them), in the DFT code (77 atoms): 22 s on one H100.", "r²SCAN+rVV10 points that relax a cluster (first steps chosen on PET-MAD-S v1.6.0, corrected to them), in the DFT code, 2 runs (77 atoms): 18 to 23 s each on one H100.", "r²SCAN+rVV10 points that relax a cluster, in the DFT code (77 atoms): 18 s on one H100.", "r²SCAN+rVV10 points that relax a cluster, with the search for lower states (first steps chosen on PET-MAD-S v1.6.0, corrected to them), in the DFT code, 2 runs (77 atoms): 52 to 53 s each on one H100.", "r²SCAN+rVV10 points that relax a cluster, with the search for lower states, in the DFT code, 2 runs (77 atoms): 43 to 49 s each on one H100.", "RPBE points that relax a cluster, with the search for lower states (first steps chosen on PET-MAD-S v1.6.0, corrected to them), in the DFT code, 2 runs (77 atoms): 39 to 40 s each on one H100.", "PBEsol points that relax a cluster, with the search for lower states (first steps chosen on PET-MAD-S v1.6.0, corrected to them), in the DFT code, 2 runs (77 atoms): 35 to 51 s each on one H100.", "r²SCAN+rVV10 single points of a cluster lifted off its slab, with the search for lower states, in the DFT code, 2 runs (5 atoms): 13 to 17 s each on one H100."]}